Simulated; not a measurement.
{"reaction": "IrCp(CO) + HBr → IrHCpBr(CO)", "what": "Oxidative addition in the gas: the metal inserts into the Br–H bond of HBr.", "abbreviations": {"Cp": "cyclopentadienyl, C5H5"}, "about": "One reaction of two uncharged molecules in the gas. The first is a precursor for atomic layer or chemical vapour deposition, a fragment of one or the product of its earlier exchanges, and the other a co-reactant, etchant, by-product or radical that it may meet. Such reactions run where doses overlap, and are only analogues of those on a surface. The reaction was listed by rule, so the same pair may react faster in another way, and its molecules may never have been made. Each is taken as a monomer, though some, such as BH3 and many of Al's, dimerise. Formulas show which atoms are joined, and no multiple bonds.", "method": {"program": "PySCF 2.15.1, in Gaussian basis sets with density fitting. Elements beyond Kr have scalar-relativistic core potentials, and lighter ones no relativity.", "search": "The learned potential OrbMol-v2 searched each molecule's shapes, conformers and spins. It sought the path from random guesses with the bonds half made, and by drawing the free molecules together, and followed each saddle down on both sides. Isomers of one complex are taken to interconvert freely.", "structures": "The lowest few forms of each molecule and the lowest path's saddles were relaxed in ωB97X-D3(BJ), in def2-TZVP with def2-SVP on C and H. So were that path's intermediates, and the reactants' complex and the deepest one where the potential binds them by over 34 kJ/mol, in one whole spin. That functional also gave the harmonic vibrations (by finite differences), the dipoles, the Mayer bond orders and the Hirshfeld charges, whose free atoms are spherical, spin-restricted Hartree–Fock ones.", "energies": "Single points on those structures in def2-TZVPD, with no counterpoise correction. ωB97M-V is the main method, and each molecule has the spin that is lowest in it. Open shells are unrestricted, and so is a singlet saddle, pair's complex or molecule with a partly filled d shell, where ωB97X-D3(BJ) finds that lower. Those states were tested for stability only in that functional, from which the others start. The d⁰ molecules of Cr, Ru and Os were tested too, unless a doubt says otherwise, but are taken as open shells only where all four functionals prefer that by 8 kJ/mol or more, since exact exchange favours it. Other singlet molecules are restricted and untested. r²SCAN has no exact exchange, and usually puts barriers too low. Spin–orbit coupling is left out, but for the levels of free O, OH and halogen atoms, which are from separate first-order PBE0 runs in our DFT code.", "CCSD(T)": "On restricted Hartree–Fock orbitals with a frozen core, in def2-TZVPP, plus MP2's change on going to def2-QZVPP. It isn't extrapolated to a complete basis. Transition metals' outer s and p shells, and the d shells of Ga to Br and In to I, are correlated in these valence bases with no counterpoise correction, which overbinds their saddles and complexes (by up to 26 kJ/mol, or 39%, in a few tests in MP2).", "thermal_terms": "Ideal gases at 1 bar, of rigid rotors with unscaled harmonic vibrations, each in one conformer. The entropy of modes under about 100 cm⁻¹ is damped by Grimme's formula. All the methods share these terms.", "rates": "Transition-state theory from the free reactants over each saddle, with Eckart's tunnelling. That is in series with their meeting, as hard spheres 5 Å across, and with the products' parting, by detailed balance with such a meeting (or for a single product, with its falling apart at kT/h). They're forward rates, in the limit of high pressure, with any complex in a steady state. An error of 10 kJ/mol changes one eightfold at 300 °C. The shared entropies' error can be tenfold too, and isn't in the spread."}, "known_errors": ["Against measurements on small molecules, ωB97M-V missed three of our five marks. Its reaction enthalpies are off by 7 kJ/mol on average (8%) in 27 cases with no transition metal, which passed, and by 20 (24%) in 14 with one, which missed. Its 16 rates of abstraction are off threefold on average, which passed. Its 12 other rates are off twentyfold, and their changes between like cases by 106%, which missed. The worst are its only two of transition metals: Ti(NMe2)4 with NH3 is ten million times too slow, for no known reason, and Fe(CO)4 with H2, which changes spin, 20,000 times too fast. Its 20 activation energies are off by 7 kJ/mol (42%), which missed. In that order CCSD(T), which lacks that Ti case, is off by 6%, 16%, elevenfold, eightfold and 21%. Four more cases have no calculated rate. Nearly all the rates are of silanes and germanes, and none is of Mo, W, Ru, Rh or Ir, nor of an exchange between centres, a silylation, an addition to an oxo or a transfer of O.", "In 47 random cases with a rate, most of them small, a separate search from other random starts gave one over ten times higher in 1 (2%), by 300,000 times, and over ten times lower in 2.", "DFT refines only the potential's lowest saddle for a stage, unless that fails. "], "molecules": {"IrCp(CO)": {"spin": "triplet", "other_spins_over_it_kJ_mol": {"singlet, as one determinant that mixes spins (⟨S²⟩ is 0.56 in ωB97M-V), so the pure spin's gap can be twice this": {"ωB97M-V": 9.7, "PW6B95-D3(BJ)": 6.1, "PBE0-D3(BJ)": 8.6, "r²SCAN-D4": 11.7}}, "charges_e": ["Ir +0.03"], "dipole_D": 2.92, "symmetry_number": 1}, "HBr": {"spin": "singlet", "reacting_bonds": ["Br–H 1.42 Å, order 0.99"], "charges_e": ["Br -0.10"], "dipole_D": 0.95, "symmetry_number": 1}, "IrHCpBr(CO)": {"spin": "singlet", "reacting_bonds": ["Ir–Br 2.47 Å, order 0.77", "Ir–H 1.57 Å, order 0.86"], "charges_e": ["Ir +0.13"], "dipole_D": 5.93, "symmetry_number": 1}}, "the_parted_bond_in_the_product": "Br–H 2.76 Å, order 0.02", "reaction_enthalpy_at_298_K_kJ_mol": {"ωB97M-V": -262.2, "PW6B95-D3(BJ)": -255.8, "PBE0-D3(BJ)": -260.2, "r²SCAN-D4": -254.6, "CCSD(T)": -273.6, "range": "19.0 kJ/mol, 7% of their mean size", "signs": "agree"}, "of_which_zero_point_kJ_mol": 13.1, "reaction_entropy_at_298_K_J_mol_K": -160.3, "ωB97M-V_reaction_free_energy_at_1_bar_kJ_mol": {"100 °C": -202.0, "200 °C": -185.5, "300 °C": -169.0, "400 °C": -152.5}, "paths": [{"whole_spin": "singlet", "tries": 80, "path": "The lowest found. A lower one may exist.", "stages": [{"no_barrier": "On the potential the free reactants can fall together into the product with no barrier. ωB97X-D3(BJ) single points at 26 places on that approach, from +11 to -298 kJ/mol over those molecules in their lowest spins, show none over 4 kJ/mol, though one between two of them wouldn't show, and that functional and basis tend to bind more than ωB97M-V does."}]}, {"whole_spin": "triplet", "tries": 176, "path": "The lowest found. A lower one may exist.", "stages": [{"saddle_between": "the reactants' complex and the product, by descents in DFT", "imaginary_mode_cm-1": "20i", "enthalpy_over_the_free_reactants_at_298_K_kJ_mol": {"ωB97M-V": -23.1, "PW6B95-D3(BJ)": -30.5, "PBE0-D3(BJ)": -37.4, "r²SCAN-D4": -42.0, "range": "18.9 kJ/mol, 57% of their mean size", "signs": "agree"}, "of_which_zero_point_kJ_mol": 1.5, "entropy_at_298_K_J_mol_K": -146.8, "parting": ["Br–H 1.80 Å, order 0.39"], "forming": ["Ir–Br 3.19 Å, order 0.23", "Ir–H 1.69 Å, order 0.56"], "charge_on_the_first_reactants_atoms_e": 0.23, "spin_on_them": 1.39, "structure_Å": "Ir 0.00 0.00 0.00; C 0.75 0.92 1.93; H 0.40 1.86 2.34; C 0.20 -0.38 2.20; H -0.65 -0.59 2.84; C 0.98 -1.36 1.50; H 0.80 -2.43 1.48; C 1.99 -0.65 0.76; H 2.74 -1.11 0.12; C 1.87 0.74 1.06; H 2.49 1.54 0.66; C -1.76 0.57 -0.32; O -2.84 0.91 -0.47; Br -0.18 -2.61 -1.81; H 0.00 -0.86 -1.46"}], "lowest_complexes_found": [{"what": "the reactants' complex", "enthalpy_over_the_free_reactants_at_298_K_kJ_mol": {"ωB97M-V": -24.8, "PW6B95-D3(BJ)": -32.6, "PBE0-D3(BJ)": -40.2, "r²SCAN-D4": -44.6, "range": "19.8 kJ/mol, 56% of their mean size", "signs": "agree"}, "entropy_at_298_K_J_mol_K": -125.0, "parting": ["Br–H 1.68 Å, order 0.50"], "forming": ["Ir–Br 3.30 Å, order 0.18", "Ir–H 1.75 Å, order 0.46"], "charge_on_the_first_reactants_atoms_e": 0.21, "spin_on_them": 1.48}]}], "rates": {"whole_spin": "singlet", "no_saddle": "The methods enter only by the reaction's free energy, so their agreement says nothing of the rate's error.", "°C": [100, 200, 300, 400], "log10_rate_constant_cm3_per_molecule_and_s": {"hard spheres": [-9.6, -9.5, -9.5, -9.4]}, "ωB97M-V_log10_chance_per_collision": [0.0, 0.0, 0.0, 0.0], "ωB97M-V_limited_at_300_°C_by": "the reactants' meeting, so this is only a ceiling, and the need to line up can make the real rate far lower"}, "doubts": ["A single product has to lose its energy in collisions, so at a reactor's low pressure the rate can be far lower, or the product may fall apart in another way.", "An open 5d shell has strong spin–orbit coupling, which is left out, and can move these energies by tens of kJ/mol.", "Some of these results are doubtful; see the notes after them."], "notes_on_the_results": {"doubts": ["The rate is the singlet path's, which the reactants in their lowest spins can reach only by a change of spin. That crossing wasn't calculated, and can make it far slower.", "The triplet path, which the reactants enter with no crossing, gives a log10 rate constant of -11.8 at 300 °C in ωB97M-V, which is what would remain if they never crossed on the way in."]}, "run_times": ["search over shapes, conformers and spins, with the learned potential OrbMol-v2, 3 runs (2 to 15 atoms): 14 to 100 s each on 4 vCPUs (AMD EPYC, Intel Xeon).", "ωB97X-D3(BJ) relaxations and vibrations, and single points in four functionals, in PySCF, 2 runs (13 to 15 atoms): 1,181 to 1,896 s each on 8 vCPUs (AMD EPYC).", "ωB97X-D3(BJ) relaxations and vibrations, and single points in four functionals, in PySCF (2 atoms): 10 s on 4 vCPUs (AMD EPYC).", "search for a reaction's path, with the learned potential OrbMol-v2, 3 runs (15 atoms): 232 to 509 s each on 16 vCPUs (AMD EPYC, Intel Xeon).", "ωB97X-D3(BJ) single points along a path, in PySCF (15 atoms): 1,459 s on 8 vCPUs (AMD EPYC).", "ωB97X-D3(BJ) saddle search and vibrations, and single points in four functionals, in PySCF (15 atoms): 5,955 s on 8 vCPUs (Intel Xeon).", "ωB97X-D3(BJ) relaxation of a complex, its vibrations, and single points in four functionals, in PySCF (15 atoms): 2,545 s on 8 vCPUs (AMD EPYC).", "CCSD(T) in a triple-zeta basis, and MP2 in that and a quadruple-zeta one, in PySCF, 2 runs (13 to 15 atoms): 7,421 to 7,617 s each on 32 vCPUs (AMD EPYC).", "CCSD(T) in a triple-zeta basis, and MP2 in that and a quadruple-zeta one, in PySCF (2 atoms): 6 s on 4 vCPUs (AMD EPYC)."]}